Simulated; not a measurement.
{"reaction": "Ti(N(CH3)2)2Cl2 + Si2H6 → TiH(N(CH3)2)Cl2 + CH3N(CH3)SiH2SiH3", "what": "Exchange of ligands in the gas: N(CH3)2 on Ti changes places with H on the Si of Si2H6.", "about": "One reaction of two uncharged molecules in the gas. The first is a precursor for atomic layer or chemical vapour deposition, a fragment of one or the product of its earlier exchanges, and the other a co-reactant, etchant, by-product or radical that it may meet. Such reactions run where doses overlap, and are only analogues of those on a surface. The reaction was listed by rule, so the same pair may react faster in another way, and its molecules may never have been made. Each is taken as a monomer, though some, such as BH3 and many of Al's, dimerise. Formulas show which atoms are joined, and no multiple bonds.", "method": {"program": "PySCF 2.15.1, in Gaussian basis sets with density fitting. Elements beyond Kr have scalar-relativistic core potentials, and lighter ones no relativity.", "search": "The learned potential OrbMol-v2 searched each molecule's shapes, conformers and spins. It sought the path from random guesses with the bonds half made, and by drawing the free molecules together, and followed each saddle down on both sides. Isomers of one complex are taken to interconvert freely.", "structures": "The lowest few forms of each molecule and the lowest path's saddles were relaxed in ωB97X-D3(BJ), in def2-TZVP with def2-SVP on C and H. So were that path's intermediates, and the reactants' complex and the deepest one where the potential binds them by over 34 kJ/mol, in one whole spin. That functional also gave the harmonic vibrations (by finite differences), the dipoles, the Mayer bond orders and the Hirshfeld charges, whose free atoms are spherical, spin-restricted Hartree–Fock ones.", "energies": "Single points on those structures in def2-TZVPD, with no counterpoise correction. ωB97M-V is the main method, and each molecule has the spin that is lowest in it. Open shells are unrestricted, and so is a singlet saddle, pair's complex or molecule with a partly filled d shell, where ωB97X-D3(BJ) finds that lower. Those states were tested for stability only in that functional, from which the others start. The d⁰ molecules of Cr, Ru and Os were tested too, unless a doubt says otherwise, but are taken as open shells only where all four functionals prefer that by 8 kJ/mol or more, since exact exchange favours it. Other singlet molecules are restricted and untested. r²SCAN has no exact exchange, and usually puts barriers too low. Spin–orbit coupling is left out, but for the levels of free O, OH and halogen atoms, which are from separate first-order PBE0 runs in our DFT code.", "CCSD(T)": "On restricted Hartree–Fock orbitals with a frozen core, in def2-TZVPP, plus MP2's change on going to def2-QZVPP. It isn't extrapolated to a complete basis. Transition metals' outer s and p shells, and the d shells of Ga to Br and In to I, are correlated in these valence bases with no counterpoise correction, which overbinds their saddles and complexes (by up to 26 kJ/mol, or 39%, in a few tests in MP2).", "thermal_terms": "Ideal gases at 1 bar, of rigid rotors with unscaled harmonic vibrations, each in one conformer. The entropy of modes under about 100 cm⁻¹ is damped by Grimme's formula. All the methods share these terms.", "rates": "Transition-state theory from the free reactants over each saddle, with Eckart's tunnelling. That is in series with their meeting, as hard spheres 5 Å across, and with the products' parting, by detailed balance with such a meeting (or for a single product, with its falling apart at kT/h). They're forward rates, in the limit of high pressure, with any complex in a steady state. An error of 10 kJ/mol changes one eightfold at 300 °C. The shared entropies' error can be tenfold too, and isn't in the spread."}, "known_errors": ["Against measurements on small molecules, ωB97M-V missed three of our five marks. Its reaction enthalpies are off by 7 kJ/mol on average (8%) in 27 cases with no transition metal, which passed, and by 20 (24%) in 14 with one, which missed. Its 16 rates of abstraction are off threefold on average, which passed. Its 12 other rates are off twentyfold, and their changes between like cases by 106%, which missed. The worst are its only two of transition metals: Ti(NMe2)4 with NH3 is ten million times too slow, for no known reason, and Fe(CO)4 with H2, which changes spin, 20,000 times too fast. Its 20 activation energies are off by 7 kJ/mol (42%), which missed. In that order CCSD(T), which lacks that Ti case, is off by 6%, 16%, elevenfold, eightfold and 21%. Four more cases have no calculated rate. Nearly all the rates are of silanes and germanes, and none is of Mo, W, Ru, Rh or Ir, nor of an exchange between centres, a silylation, an addition to an oxo or a transfer of O.", "In 47 random cases with a rate, most of them small, a separate search from other random starts gave one over ten times higher in 1 (2%), by 300,000 times, and over ten times lower in 2.", "DFT refines only the potential's lowest saddle for a stage, unless that fails. "], "molecules": {"Ti(N(CH3)2)2Cl2": {"spin": "singlet", "reacting_bonds": ["Ti–N 1.84 Å, order 1.15"], "dipole_D": 4.69, "symmetry_number": 1}, "Si2H6": {"spin": "singlet", "reacting_bonds": ["Si–H 1.49 Å, order 0.95"], "charges_e": ["Si +0.20"], "dipole_D": 0.0, "symmetry_number": 6}, "TiH(N(CH3)2)Cl2": {"spin": "singlet", "reacting_bonds": ["Ti–H 1.67 Å, order 0.95"], "dipole_D": 4.1, "symmetry_number": 1}, "CH3N(CH3)SiH2SiH3": {"spin": "singlet", "reacting_bonds": ["Si–N 1.72 Å, order 1.12"], "charges_e": ["Si +0.26"], "dipole_D": 1.26, "symmetry_number": 1}}, "reaction_enthalpy_at_298_K_kJ_mol": {"ωB97M-V": 79.3, "PW6B95-D3(BJ)": 89.5, "PBE0-D3(BJ)": 90.8, "r²SCAN-D4": 99.1, "CCSD(T)": 96.5, "range": "19.8 kJ/mol, 22% of their mean size", "signs": "agree"}, "of_which_zero_point_kJ_mol": -0.5, "reaction_entropy_at_298_K_J_mol_K": 31.3, "ωB97M-V_reaction_free_energy_at_1_bar_kJ_mol": {"100 °C": 67.6, "200 °C": 64.4, "300 °C": 61.3, "400 °C": 58.2}, "paths": [{"whole_spin": "singlet", "tries": 160, "path": "The lowest found. A lower one may exist.", "stages": [{"imaginary_mode_cm-1": "100i", "enthalpy_over_the_free_reactants_at_298_K_kJ_mol": {"ωB97M-V": 49.1, "PW6B95-D3(BJ)": 39.0, "PBE0-D3(BJ)": 40.7, "r²SCAN-D4": 48.9, "range": "10.1 kJ/mol, 23% of their mean size", "signs": "agree"}, "of_which_zero_point_kJ_mol": 10.4, "entropy_at_298_K_J_mol_K": -199.3, "parting": ["Ti–N 1.98 Å, order 0.78", "Si–H 1.55 Å, order 0.63"], "forming": ["Ti–H 1.97 Å, order 0.29", "Si–N 2.16 Å, order 0.40"], "other_bonds_between_the_two": ["Ti–Si 2.83 Å, order 0.20"], "charge_on_the_first_reactants_atoms_e": 0.12, "structure_Å": "Ti 0.00 0.00 0.00; C 2.42 1.16 -1.03; H 2.90 0.80 -1.96; H 3.19 1.64 -0.40; H 1.67 1.92 -1.30; N 1.80 0.05 -0.33; C 2.71 -1.00 0.07; H 3.53 -0.59 0.68; H 2.19 -1.76 0.67; H 3.15 -1.49 -0.82; C -0.34 -2.97 -0.53; H -0.81 -3.69 -1.22; H 0.75 -3.07 -0.63; H -0.62 -3.23 0.51; N -0.75 -1.62 -0.86; C -2.20 -1.42 -0.75; H -2.48 -0.41 -1.08; H -2.55 -1.55 0.29; H -2.74 -2.14 -1.38; Cl -0.99 2.00 0.15; Cl -0.18 -0.80 2.08; Si -1.70 -1.64 -3.99; H -2.16 -2.99 -3.55; H -1.23 -1.76 -5.40; H -2.88 -0.73 -3.96; Si 0.06 -0.83 -2.70; H 0.77 0.04 -3.73; H 1.15 -1.81 -2.46; H -0.32 0.44 -1.89"}], "lowest_complexes_found": [{"what": "the products' complex", "enthalpy_over_the_free_reactants_at_298_K_kJ_mol": {"ωB97M-V": 15.3, "PW6B95-D3(BJ)": 21.2, "PBE0-D3(BJ)": 27.2, "r²SCAN-D4": 41.7, "range": "26.4 kJ/mol, 100% of their mean size", "signs": "agree"}, "entropy_at_298_K_J_mol_K": -193.1, "parting": ["Ti–N 2.33 Å, order 0.32", "Si–H 2.99 Å, order 0.00"], "forming": ["Ti–H 1.68 Å, order 0.87", "Si–N 1.79 Å, order 0.88"], "charge_on_the_first_reactants_atoms_e": 0.01}]}], "rates": {"°C": [100, 200, 300, 400], "log10_rate_constant_cm3_per_molecule_and_s": {"ωB97M-V": [-23.7, -22.0, -20.9, -20.1], "PW6B95-D3(BJ)": [-22.3, -20.9, -20.0, -19.4], "PBE0-D3(BJ)": [-22.5, -21.1, -20.2, -19.5], "r²SCAN-D4": [-23.7, -22.0, -20.9, -20.1], "range": [1.4, 1.1, 0.9, 0.7]}, "ωB97M-V_log10_chance_per_collision": [-14.2, -12.6, -11.5, -10.8], "ωB97M-V_limited_at_300_°C_by": "a saddle", "ωB97M-V_tunnelling_factor_at_the_highest_saddle": [1.0, 1.0, 1.0, 1.0]}, "run_times": ["search over shapes, conformers and spins, with the learned potential OrbMol-v2, 4 runs (8 to 21 atoms): 16 to 84 s each on 4 vCPUs (AMD EPYC, Intel Xeon).", "ωB97X-D3(BJ) relaxations and vibrations, and single points in four functionals, in PySCF, 3 runs (13 to 21 atoms): 372 to 2,539 s each on 8 vCPUs (AMD EPYC, Intel Xeon).", "ωB97X-D3(BJ) relaxations and vibrations, and single points in four functionals, in PySCF (8 atoms): 60 s on 4 vCPUs (AMD EPYC).", "search for a reaction's path, with the learned potential OrbMol-v2, 2 runs (29 atoms): 949 to 1,557 s each on 16 vCPUs (AMD EPYC, Intel Xeon).", "ωB97X-D3(BJ) saddle search and vibrations, and single points in four functionals, in PySCF (29 atoms): 4,524 s on 16 vCPUs (Intel Xeon).", "ωB97X-D3(BJ) relaxation of a complex, its vibrations, and single points in four functionals, in PySCF (29 atoms): 2,978 s on 16 vCPUs (AMD EPYC).", "CCSD(T) in a triple-zeta basis, and MP2 in that and a quadruple-zeta one, in PySCF (21 atoms): 10,412 s on 32 vCPUs (AMD EPYC).", "CCSD(T) in a triple-zeta basis, and MP2 in that and a quadruple-zeta one, in PySCF (8 atoms): 59 s on 4 vCPUs (AMD EPYC).", "CCSD(T) in a triple-zeta basis, and MP2 in that and a quadruple-zeta one, in PySCF, 2 runs (13 to 16 atoms): 1,023 to 1,582 s each on 16 vCPUs (AMD EPYC)."]}